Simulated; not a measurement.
{"formula": "FrRb3S2", "space_group": "P-4m2", "property": "effective masses", "method": {"name": "r²SCAN+rVV10 without spin–orbit coupling or phonons, as the bare bands' conductivity masses, averaged over each edge's carriers at 300 K", "program": "The DFT code and BoltzTraP2 26.3.1", "known_error": "In our tests against HSE06 with spin–orbit coupling, r²SCAN's mean masses were 8% off for the electrons of 12 semiconductors and 13% off for the holes of nine, which were mostly too light."}, "notes": ["A carrier's mass is the harmonic mean over directions.", "The distance to the next band is the least at one k-point, among the states within 0.1 eV of the edge.", "Spin–orbit coupling on its heavy atoms can change the masses markedly.", "The remaining notes are on the crystal's structure and ground state.", "Nearly all the compounds of Fr from which the hull is built are copies of like elements' compounds, so a missing competing phase is likelier than usual.", "The gap in r²SCAN+rVV10 is typically 20 to 30% too narrow, by our tests."], "structure": {"cell": {"a": 5.556, "c": 7.854}, "sites": [["Fr", "1a", 0, 0, 0], ["Rb", "1b", 0.5, 0.5, 0], ["Rb", "1c", 0.5, 0.5, 0.5], ["Rb", "1d", 0, 0, 0.5], ["S", "2g", 0, 0.5, 0.2617]], "relaxed_in": "r²SCAN+rVV10", "starting_structure": "a guess, made by putting other elements into another crystal's structure, with its cell estimated from like compounds, by learned potentials and a fit to DFT's volumes"}, "values": {"electron_mass_mₑ": 0.34, "electron_masses_by_direction_mₑ": {"in the ab plane": 0.34, "along c": 0.35}, "electron_density_of_states_mass_mₑ": 0.34, "effective_density_of_conduction_states_at_300_K_per_cm3": 4.9e+18, "conduction_bottom_at": "Γ", "distance_to_the_next_conduction_band_eV": 0.94, "hole_mass_mₑ": 2.4, "hole_masses_by_direction_mₑ": {"in the ab plane": 3.1, "along c": 1.7}, "hole_density_of_states_mass_mₑ": 2.3, "effective_density_of_valence_states_at_300_K_per_cm3": 8.7e+19, "valence_top_at": "M", "distance_to_the_next_valence_band_eV": 0.06}, "ground_state": {"method": "r²SCAN+rVV10", "program": "dft", "energy_above_hull_meV_per_atom": 20, "magnetic_order": "none"}, "run_times": {"this_property": ["r²SCAN+rVV10 single point with band energies, 3 runs (6 atoms, 36 k-points): from 9 s (bands at 32 k-points) to 31 s (bands at 42 k-points) on 4 vCPUs, summing to 65 s.", "r²SCAN+rVV10 single point with band energies, 3 runs (6 atoms, 36 k-points): from 14 s (bands at 159 k-points) to 18 s (bands at 320 k-points) on 16 vCPUs, summing to 50 s.", "BoltzTraP2, band interpolation and Boltzmann transport (6 atoms, 5 bands, 274 irreducible k-points): 7 s on 4 vCPUs (AMD EPYC).", "Together these used 18 vCPU-minutes."]}}